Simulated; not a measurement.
{"formula": "LaScSn", "space_group": "I4/mmm", "property": "Bader charges", "method": {"name": "r²SCAN, with Bader's analysis of the density", "program": "our DFT code", "known_error": "In our tests on over 100 crystals, our DFT code's and VASP's mean charges of an element differed by 0.01 e in the median, and by about 0.3 e at most, in perchlorates, where our DFT code's match a calculation with all the electrons."}, "notes": ["A Bader charge is not an oxidation state: in a salt it's usually smaller, and in an alloy it also counts how the atoms share the space.", "Our own script averages the atoms' charges, and gives any maximum of the density on a bond between two like atoms of a non-metal or metalloid to those atoms.", "Electrons between the atoms, as in an electride, count as an atom's unless the density has a maximum there.", "The values leave out spin–orbit coupling.", "The remaining notes are on the crystal's structure and ground state.", "r²SCAN can give a metal moments that are too large, or that the real one lacks, and can choose the wrong order."], "values": {"mean_charges_e": {"La": 1.26, "Sc": 0.98, "Sn": -2.24}, "mean_basin_volumes_Å3": {"La": 27.8, "Sc": 17.8, "Sn": 43.4}}, "structure": {"cell": {"a": 4.575, "c": 17.012}, "sites": [["La", "4e", 0, 0, 0.1756], ["Sc", "4c", 0, 0.5, 0], ["Sn", "4e", 0, 0, 0.379]], "relaxed_in": "r²SCAN", "starting_structure": "a guess, made by putting other elements into another crystal's structure, and relaxing or resizing it with learned potentials"}, "ground_state": {"method": "r²SCAN", "program": "our DFT code", "energy_above_hull_meV_per_atom": 0, "magnetic_order": "ferromagnetic"}, "run_times": {"this_property": ["Our DFT code, r²SCAN single point with Bader charges (6 atoms, 512 k-points, spin-polarised): 57 s on 4 vCPUs (AMD EPYC)."]}}